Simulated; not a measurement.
{"formula": "AgGaSiSe4", "space_group": "I-4", "property": "infrared spectrum", "method": {"name": "r²SCAN+rVV10, from the harmonic vibrations at Γ and the Born charges, with the response to a field in r²SCAN", "program": "dft", "known_error": "In our tests of r²SCAN on 200 measured infrared and Raman lines of 41 crystals, half of the frequencies were within 1.6% and nine in ten within 7%, soft ones worst, but no intensity was compared with a measurement."}, "notes": ["By symmetry, the optical modes are 3A, seen in Raman spectra alone; and 5B + 5E, seen in both Raman and infrared spectra.", "Only a few kinds of bond are examined in naming a mode's motion, so it may also stretch others.", "The lines are at their harmonic, transverse frequencies. Stability away from Γ wasn't calculated. Intensities are areas, averaged over directions and for a mole of the formula as it's written. A relative one has the largest as 100, and is null where symmetry forbids the line. Brackets give the direction of the field that is absorbed. Only the main shares of the kinetic energy are given.", "The remaining notes are on the crystal's structure and ground state.", "r²SCAN+rVV10 puts Cu's and Ag's filled d levels too high, so such a compound's gap is typically 0.6 to 1.1 eV too narrow, and can close."], "values": {"infrared_active_lines": 10, "strongest_line_cm-1": 399, "its_intensity_km_per_mol": 701, "total_intensity_km_per_mol": 1676, "highest_polar_longitudinal_frequency_cm-1": 434, "lines": [{"frequency_cm-1": 50, "symmetry": "E (⊥ c)", "relative_intensity": 0, "raman_active": true, "kinetic_energy": "Ag 45%, Se 44%"}, {"frequency_cm-1": 71, "symmetry": "B (∥ c)", "relative_intensity": 0, "raman_active": true, "kinetic_energy": "Ag 65%, Se 21%"}, {"frequency_cm-1": 122, "symmetry": "B (∥ c)", "relative_intensity": 8, "raman_active": true, "kinetic_energy": "Se 61%, Ga 35%"}, {"frequency_cm-1": 126, "symmetry": "E (⊥ c)", "relative_intensity": 1, "raman_active": true, "kinetic_energy": "Se 71%, Ga 17%"}, {"frequency_cm-1": 135, "symmetry": "A", "relative_intensity": null, "raman_active": true, "kinetic_energy": "Se 100%"}, {"frequency_cm-1": 150, "symmetry": "E (⊥ c)", "relative_intensity": 10, "raman_active": true, "kinetic_energy": "Se 62%, Ag 33%"}, {"frequency_cm-1": 180, "symmetry": "A", "relative_intensity": null, "raman_active": true, "kinetic_energy": "Se 100%"}, {"frequency_cm-1": 183, "symmetry": "B (∥ c)", "relative_intensity": 3, "raman_active": true, "kinetic_energy": "Se 84%"}, {"frequency_cm-1": 213, "symmetry": "B (∥ c)", "relative_intensity": 24, "raman_active": true, "kinetic_energy": "Se 59%, Ga 41%", "motion": "stretches Ga–Se"}, {"frequency_cm-1": 223, "symmetry": "A", "relative_intensity": null, "raman_active": true, "kinetic_energy": "Se 100%"}, {"frequency_cm-1": 247, "symmetry": "E (⊥ c)", "relative_intensity": 44, "raman_active": true, "kinetic_energy": "Ga 54%, Se 45%", "motion": "stretches Ga–Se"}, {"frequency_cm-1": 399, "symmetry": "E (⊥ c)", "relative_intensity": 100, "raman_active": true, "kinetic_energy": "Si 82%, Se 17%", "motion": "stretches Si–Se"}, {"frequency_cm-1": 416, "symmetry": "B (∥ c)", "relative_intensity": 48, "raman_active": true, "kinetic_energy": "Si 84%, Se 15%", "motion": "stretches Si–Se"}]}, "structure": {"cell": {"a": 5.749, "c": 10.253}, "sites": [["Ag", "2a", 0, 0, 0], ["Ga", "2c", 0, 0.5, 0.25], ["Si", "2b", 0, 0, 0.5], ["Se", "8g", 0.2146, 0.2336, 0.6346]], "relaxed_in": "r²SCAN+rVV10", "starting_structure": "a guess, made by putting other elements into a structure that a learned potential had relaxed, and scaling its cell"}, "ground_state": {"method": "r²SCAN+rVV10", "program": "dft", "energy_above_hull_meV_per_atom": 0, "magnetic_order": "none"}, "notes_on_the_results": {"notes": ["The Born charges, as means over directions and each element's atoms, are 1.03 for Ag, 2.74 for Ga, 2.76 for Si and −1.63 for Se. A line's dipole needn't follow from the mean Born charges, since their principal values run from −2.55 to −0.97 for Se."]}, "run_times": {"this_property": ["r²SCAN+rVV10 finite-difference Γ-point phonons with their ground state (7 atoms, 5×5×5 k-mesh): 44 s on 16 vCPUs (AMD EPYC).", "r²SCAN DFPT permittivity and Born charges with their ground state (7 atoms, 5×5×5 k-mesh, further k-points of its own for the field's response): 17 s on 16 vCPUs (AMD EPYC).", "Together these used 16 vCPU-minutes."]}}